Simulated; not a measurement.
{"material": "P6₃/mmc Zr(0001) on P6₃/m Ca₅P₃O₁₂F(0001)", "family": "metals on semiconductors and insulators", "design": {"substrate": "Ca5P3O12F", "film": "Zr", "fit": 1}, "method": "One abrupt interface between two stoichiometric slabs in vacuum, at 0 K, with the film strained to the substrate. Indices are on the axes of each space group's standard setting. Each crystal was relaxed beforehand in r²SCAN+rVV10 in VASP. The learned potential PET-MAD ranked its faces and endings, and with D3 chose the arrangement, and but for magnetic metals and some other magnets set the film's thinning and inner displacements and each slab's far face, which DFT holds as they are. r²SCAN+rVV10 in our DFT code (PAW, 480 eV, dipole correction) relaxed up to 6 Å on each side of the interface, and the same atoms of each slab alone, for up to three pairs of endings. The values are those of the pair with the highest work of separation less the cost of its two cuts, which is the potential's less what the bare slabs gain in DFT. Band edges are those of the unstrained bulk crystals in HSE06, plus any spin–orbit shift from r²SCAN in VASP, lined up by the atoms' potentials in each slab's middle, and followed to the interface along any field there.", "check_against_measurements": {"summary": "The barriers were compared with published measurements on 249 pairs, whatever face was measured and with a pair's two barriers related by its measured gap, and were 0.45 eV off for electrons and 0.53 for holes (root mean square), with the largest misses on wide gaps. Their differences between two substrates under one metal beat predicting none, though for electrons only narrowly without the gaps of over 5 eV, but those between two metals on one substrate didn't: they were 0.44 eV off against 0.38, though 70% of those measured at 0.2 eV or more had the right sign. The works were compared with those of 62 pairs, mostly from liquid drops on ceramics or glass and then raised by 28% (the median by which the solid metals' calculated surface energies exceed their liquids' measured surface tensions), and were 0.76 J/m² too high on average, most of all on nitrides, SiC and diamond, and their differences were worse than predicting none (1.04 against 0.54 J/m²). The dipole is unchecked. Where two metals' barriers were calculated to differ by 0.65 eV or more, the measured difference was typically a third of that, so a ranking of metals is the calculation's, and may not hold in real contacts. The 25 electron barriers that were calculated at 0.6 eV or less, with 1.5 eV or more for holes, were 0.5 eV too low on average. About a fifth of the library was added after this comparison: most of its magnets, ordered alloys and semimetals, every crystal of over 24 atoms, and those with Pr, Nd or a noble gas. Eleven electron barriers with those metals, seven of them Cr's, were then 0.77 eV off, or 0.43 without Cr on BN, which was 2.2 eV too low. Three more were stopped unfinished.", "properties": {"electron barrier": {"bar": "missed, with an error in a change of substrate of 0.63 eV, against a bar of 0.40 and 1.31 for predicting no change", "least_change_taken_as_resolved": "0.65 eV"}, "hole barrier": {"bar": "missed, with an error in a change of substrate of 0.80 eV, against a bar of 0.40 and 1.71 for predicting no change", "least_change_taken_as_resolved": "0.8 eV"}}, "failed": {"a barrier's change between two metals on one substrate": "an error of 0.44 eV, against a bar of 0.40 and 0.38 for predicting no change", "work of separation": "an error in a change of 1.04 J/m², against a bar of 0.45 and 0.54 for predicting no change"}}, "known_limit": "Against measurements of liquid metals on crystals with a gap, this method's works of separation did worse than predicting no change. They are those of ideal, clean faces, and can be many times the measured ones, above all on diamond, SiC and nitrides.", "warnings": ["Only those faces of Ca₅P₃O₁₂F that have small cells were tried, so it may have one of lower energy.", "Nothing tests how far the two crystals would react in time, or whether this interface could be grown. Other faces, endings or oxygen contents can give very different values."], "caution": "Some of these results are doubtful; see the notes after them.", "substrate": {"formula": "Ca5P3O12F", "space_group": "P6_3/m", "lattice_lengths_A": [9.32, 9.32, 6.859], "face": "(0001)", "cells_in_the_ending": 1, "outer_planes_before_relaxing": "Ca, O₃ at 0.5 Å, Ca₃P₃O₆F at 1.7 Å, O₃ at 3.0 Å (the cut goes through a plane of Ca₂, and leaves it partly filled, with Ca)", "on_the_relaxed_bare_face": "each element's outermost atom lies at a depth of 0.0 Å for Ca, 0.2 Å for O, 1.3 Å for F and 1.4 Å for P", "hse06_gap_eV": 7.54, "r2scan_rvv10_gap_without_spin_orbit_coupling_eV": 6.38, "spin_orbit_coupling_included": false, "bare_ionisation_energy_eV": 7.17, "bare_electron_affinity_eV": -0.38}, "film": {"formula": "Zr", "space_group": "P6_3/mmc", "lattice_lengths_A": [3.236, 3.236, 5.14], "face": "(0001)", "cells_in_the_ending": 1, "outer_planes_before_relaxing": "Zr, Zr at 2.6 Å", "note": "The lattice lengths are the unstrained crystal's, and the bare levels the strained film's.", "bare_work_function_eV": 4.28}, "fit": "9 cells of Zr(0001) on 1 of Ca₅P₃O₁₂F(0001), with [2-1-10] along [11-20], in 75.2 Å² and 171 atoms; the film is strained by −4.0% and −4.0% in the plane and +3.0% along its normal", "values": {"electron_barrier_eV": 2.87, "hole_barrier_eV": 4.67, "work_of_separation_J_per_m2": 1.12, "shortest_distance_across_A": 2.19, "interface_dipole_eV": 1.78}, "standard_errors": {}, "definitions": {"electron_barrier_eV": "The substrate's conduction edge less the Fermi level.", "hole_barrier_eV": "The Fermi level less the substrate's valence edge.", "work_of_separation_J_per_m2": "The energy to part the interface into two relaxed slabs, with the film still strained.", "shortest_distance_across_A": "The shortest distance between an atom of the substrate and one of the film.", "interface_dipole_eV": "How far joining raises the film's levels against the substrate's, from where a common vacuum level puts them."}, "search": ["the learned potential PET-MAD, with D3's dispersion, relaxed 32 placings, and has a work of separation of 1.22 J/m² for this one", "Ca₅P₃O₁₂F ends, before relaxing and in one cell of its face, in Ca, O₃ at 0.5 Å, Ca₃P₃O₆F at 1.7 Å, O₃ at 3.0 Å (the cut goes through a plane of Ca₂, and leaves it partly filled, with Ca)", "Zr ends, before relaxing and in one cell of its face, in Zr, Zr at 2.6 Å"], "other_endings": [], "bonding": "shortest distance across 2.19 Å (Zr–O, the film's atom first); contacts within 1.17 times their covalent radii and 0.7 Å of both atoms' shortest: Zr–O 4.0 per nm² at 2.19 Å, Zr–Ca 1.3 per nm² at 3.00 Å", "structure": {"cell_A": [[9.32, 0.0, 0.0], [-4.66, 8.071, 0.0], [0.0, 0.0, 46.08]], "symbols": "Ca O O O Ca Ca Ca P P P O O O O O O F O O O Ca Ca O O O Ca Ca Ca P P P O O O O O O F O O O Ca Ca O O O Ca Ca Ca P P P O O O O O O F O O O Ca Ca O O O Ca Ca Ca P P P O O O O O O F O O O Ca Ca O O O Ca Ca Ca P P P O O O O O O F O O O Ca Ca O O O Ca Ca Ca P P P O O O O O O F O O O Ca Zr Zr Zr Zr Zr Zr Zr Zr Zr Zr Zr Zr Zr Zr Zr Zr Zr Zr Zr Zr Zr Zr Zr Zr Zr Zr Zr Zr Zr Zr Zr Zr Zr Zr Zr Zr Zr Zr Zr Zr Zr Zr Zr Zr Zr", "substrate_atoms": 126, "positions_from_the_learned_potential_A": [[-0.0, 5.38, 6.62], [1.78, 7.11, 6.77], [0.6, 2.98, 6.76], [-2.39, 6.06, 6.76], [3.58, 6.06, 8.11], [2.27, 0.08, 8.1], [8.11, 1.94, 8.1], [-2.68, 5.19, 8.0], [1.51, 3.16, 8.0], [1.17, 7.8, 8.01], [2.84, 2.43, 7.91], [5.79, 1.25, 7.92], [5.34, 4.39, 7.91], [-0.25, 7.18, 8.17], [-1.43, 4.27, 8.17], [1.67, 4.7, 8.16], [9.32, 0.0, 7.88], [0.73, 2.65, 9.24], [-2.73, 6.12, 9.24], [1.99, 7.37, 9.24], [4.66, 2.69, 9.49], [0.0, 5.38, 9.83], [3.88, 5.35, 10.23], [7.36, 2.03, 10.23], [2.74, 0.69, 10.23], [1.09, 2.0, 11.45], [2.38, 8.01, 11.46], [-3.47, 6.12, 11.46], [7.32, 2.97, 11.45], [3.09, 4.85, 11.45], [3.57, 0.25, 11.45], [1.67, 5.43, 11.47], [-0.88, 6.8, 11.46], [-0.79, 3.91, 11.46], [4.92, 1.0, 11.4], [6.0, 3.76, 11.4], [3.06, 3.31, 11.4], [-4.66, 8.07, 11.48], [2.78, 0.69, 12.69], [3.87, 5.31, 12.69], [7.33, 2.06, 12.69], [0.0, 5.38, 13.16], [4.66, 2.69, 13.17], [1.88, 7.38, 13.65], [0.79, 2.76, 13.65], [-2.67, 6.01, 13.65], [3.57, 6.06, 14.88], [2.28, 0.06, 14.88], [8.13, 1.95, 14.88], [-2.66, 5.1, 14.88], [1.58, 3.22, 14.88], [1.09, 7.83, 14.88], [2.99, 2.63, 14.88], [5.54, 1.28, 14.88], [5.44, 4.16, 14.88], [-0.27, 7.09, 14.88], [-1.34, 4.3, 14.88], [1.61, 4.76, 14.88], [0.0, 0.0, 14.88], [0.79, 2.76, 16.12], [-2.67, 6.01, 16.12], [1.88, 7.38, 16.12], [4.66, 2.69, 16.59], [0.0, 5.38, 16.6], [3.87, 5.31, 17.08], [7.33, 2.06, 17.08], [2.78, 0.69, 17.08], [1.09, 2.01, 18.31], [2.38, 8.01, 18.31], [-3.47, 6.12, 18.31], [7.32, 2.97, 18.31], [3.08, 4.85, 18.31], [3.57, 0.24, 18.31], [1.67, 5.44, 18.31], [-0.88, 6.79, 18.31], [-0.78, 3.91, 18.31], [4.93, 0.98, 18.31], [6.0, 3.77, 18.31], [3.05, 3.31, 18.31], [0.0, 0.0, 18.31], [2.78, 0.69, 19.55], [3.87, 5.31, 19.55], [7.33, 2.06, 19.55], [0.0, 5.38, 20.02], [4.66, 2.69, 20.03], [1.88, 7.38, 20.51], [0.79, 2.76, 20.51], [-2.67, 6.01, 20.51], [3.57, 6.07, 21.7], [2.27, 0.06, 21.7], [8.13, 1.94, 21.7], [-2.67, 5.11, 21.75], [1.57, 3.2, 21.75], [1.11, 7.83, 21.75], [2.99, 2.61, 21.75], [5.57, 1.28, 21.75], [5.43, 4.18, 21.75], [-0.25, 7.1, 21.81], [-1.36, 4.31, 21.81], [1.61, 4.74, 21.81], [9.32, 0.0, 21.72], [0.78, 2.69, 22.98], [-2.72, 6.05, 22.98], [1.93, 7.4, 22.98], [4.66, 2.69, 23.34], [0.0, 5.38, 23.54], [3.94, 5.41, 23.98], [7.37, 1.95, 23.98], [2.66, 0.71, 23.97], [1.04, 2.03, 25.17], [2.38, 7.96, 25.17], [-3.42, 6.15, 25.17], [7.37, 2.98, 25.11], [3.06, 4.89, 25.11], [3.56, 0.2, 25.11], [1.71, 5.59, 25.16], [-1.03, 6.76, 25.15], [-0.68, 3.79, 25.15], [4.93, 0.91, 25.02], [6.07, 3.81, 25.02], [2.98, 3.35, 25.02], [-4.66, 8.07, 25.34], [2.91, 0.74, 26.44], [3.85, 5.19, 26.44], [7.23, 2.15, 26.44], [4.66, 2.69, 26.61], [4.64, 2.69, 39.46], [6.22, 3.59, 36.98], [4.68, 2.69, 34.32], [6.31, 3.63, 31.79], [4.66, 2.69, 29.61], [7.75, 2.69, 39.46], [0.01, 3.59, 36.98], [-1.54, 2.69, 34.32], [-0.08, 3.59, 31.57], [7.68, 2.56, 28.52], [1.54, 2.69, 39.46], [3.12, 3.59, 36.98], [1.57, 2.69, 34.32], [3.05, 3.64, 31.79], [1.55, 2.8, 29.19], [1.54, 8.07, 39.46], [7.78, 0.9, 36.98], [6.23, 0.0, 34.32], [7.76, 0.95, 31.55], [1.47, 8.03, 29.19], [4.64, 8.07, 39.46], [1.56, 0.9, 36.98], [0.02, 0.0, 34.32], [1.62, 0.9, 31.56], [-4.65, 8.07, 29.11], [-1.57, 8.07, 39.46], [4.67, 0.9, 36.98], [3.12, 0.0, 34.32], [4.67, 0.81, 31.8], [3.03, 0.15, 28.52], [3.09, 5.38, 39.46], [4.67, 6.28, 36.98], [3.12, 5.38, 34.32], [4.65, 6.24, 31.56], [3.26, 5.38, 28.52], [6.2, 5.38, 39.46], [-1.54, 6.28, 36.98], [-3.09, 5.38, 34.32], [-1.49, 6.37, 31.55], [-3.03, 5.33, 29.19], [-0.02, 5.38, 39.46], [1.56, 6.28, 36.98], [0.02, 5.38, 34.32], [1.62, 6.19, 31.55], [-0.0, 5.38, 29.01]], "relaxed_positions_A": [[-0.0, 5.38, 6.62], [1.78, 7.11, 6.77], [0.6, 2.98, 6.76], [-2.39, 6.06, 6.76], [3.58, 6.06, 8.11], [2.27, 0.08, 8.1], [8.11, 1.94, 8.1], [-2.68, 5.19, 8.0], [1.51, 3.16, 8.0], [1.17, 7.8, 8.01], [2.84, 2.43, 7.91], [5.79, 1.25, 7.92], [5.34, 4.39, 7.91], [-0.25, 7.18, 8.17], [-1.43, 4.27, 8.17], [1.67, 4.7, 8.16], [9.32, 0.0, 7.88], [0.73, 2.65, 9.24], [-2.73, 6.12, 9.24], [1.99, 7.37, 9.24], [4.66, 2.69, 9.49], [0.0, 5.38, 9.83], [3.88, 5.35, 10.23], [7.36, 2.03, 10.23], [2.74, 0.69, 10.23], [1.09, 2.0, 11.45], [2.38, 8.01, 11.46], [-3.47, 6.12, 11.46], [7.32, 2.97, 11.45], [3.09, 4.85, 11.45], [3.57, 0.25, 11.45], [1.67, 5.43, 11.47], [-0.88, 6.8, 11.46], [-0.79, 3.91, 11.46], [4.92, 1.0, 11.4], [6.0, 3.76, 11.4], [3.06, 3.31, 11.4], [-4.66, 8.07, 11.48], [2.78, 0.69, 12.69], [3.87, 5.31, 12.69], [7.33, 2.06, 12.69], [0.0, 5.38, 13.16], [4.66, 2.69, 13.17], [1.88, 7.38, 13.65], [0.79, 2.76, 13.65], [-2.67, 6.01, 13.65], [3.57, 6.06, 14.88], [2.28, 0.06, 14.88], [8.13, 1.95, 14.88], [-2.66, 5.1, 14.88], [1.58, 3.22, 14.88], [1.09, 7.83, 14.88], [2.99, 2.63, 14.88], [5.54, 1.28, 14.88], [5.44, 4.16, 14.88], [-0.27, 7.09, 14.88], [-1.34, 4.3, 14.88], [1.61, 4.76, 14.88], [0.0, 0.0, 14.88], [0.79, 2.76, 16.12], [-2.67, 6.01, 16.12], [1.88, 7.38, 16.12], [4.66, 2.69, 16.59], [0.0, 5.38, 16.6], [3.87, 5.31, 17.08], [7.33, 2.06, 17.08], [2.78, 0.69, 17.08], [1.09, 2.01, 18.31], [2.38, 8.01, 18.31], [-3.47, 6.12, 18.31], [7.32, 2.97, 18.31], [3.08, 4.85, 18.31], [3.57, 0.24, 18.31], [1.67, 5.44, 18.31], [-0.88, 6.79, 18.31], [-0.78, 3.91, 18.31], [4.93, 0.98, 18.31], [6.0, 3.77, 18.31], [3.05, 3.31, 18.31], [0.0, 0.0, 18.31], [2.78, 0.69, 19.55], [3.87, 5.31, 19.55], [7.33, 2.06, 19.55], [0.0, 5.38, 20.02], [4.66, 2.69, 20.03], [1.88, 7.38, 20.51], [0.79, 2.76, 20.51], [-2.67, 6.01, 20.51], [3.57, 6.07, 21.74], [2.27, 0.06, 21.74], [8.13, 1.94, 21.74], [-2.67, 5.11, 21.75], [1.57, 3.2, 21.75], [1.1, 7.83, 21.75], [3.0, 2.62, 21.73], [5.55, 1.28, 21.73], [5.43, 4.16, 21.73], [-0.25, 7.09, 21.79], [-1.35, 4.31, 21.79], [1.61, 4.75, 21.79], [9.32, -0.0, 21.69], [0.79, 2.69, 22.97], [-2.72, 6.04, 22.97], [1.94, 7.41, 22.97], [4.66, 2.69, 23.38], [-0.0, 5.38, 23.58], [3.95, 5.37, 23.97], [7.33, 1.96, 23.96], [2.7, 0.74, 23.97], [1.06, 2.02, 25.18], [2.38, 7.97, 25.18], [-3.44, 6.14, 25.18], [7.37, 2.97, 25.12], [3.06, 4.89, 25.12], [3.56, 0.21, 25.12], [1.72, 5.6, 25.13], [-1.05, 6.77, 25.13], [-0.67, 3.77, 25.13], [4.93, 0.91, 25.04], [6.07, 3.82, 25.04], [2.98, 3.35, 25.05], [-4.66, 8.07, 25.17], [2.89, 0.73, 26.44], [3.84, 5.21, 26.44], [7.24, 2.14, 26.44], [4.67, 2.69, 26.62], [4.66, 2.69, 39.56], [6.24, 3.59, 37.08], [4.69, 2.7, 34.42], [6.28, 3.62, 31.84], [4.68, 2.7, 29.62], [7.76, 2.69, 39.56], [0.02, 3.59, 37.08], [-1.53, 2.7, 34.42], [-0.16, 3.6, 31.53], [7.67, 2.54, 28.55], [1.55, 2.69, 39.56], [3.13, 3.59, 37.08], [1.58, 2.7, 34.42], [3.02, 3.67, 31.78], [1.58, 2.78, 29.26], [1.55, 8.07, 39.56], [7.79, 0.9, 37.08], [6.24, 0.01, 34.42], [7.73, 0.95, 31.59], [1.46, 7.99, 29.25], [4.66, 8.07, 39.56], [1.58, 0.9, 37.08], [0.03, 0.01, 34.42], [1.61, 0.92, 31.65], [-4.6, 8.11, 29.2], [-1.56, 8.07, 39.56], [4.68, 0.9, 37.08], [3.13, 0.01, 34.42], [4.63, 0.79, 31.78], [3.04, 0.15, 28.55], [3.1, 5.38, 39.56], [4.68, 6.28, 37.08], [3.13, 5.39, 34.42], [4.61, 6.24, 31.59], [3.28, 5.39, 28.56], [6.21, 5.38, 39.56], [-1.53, 6.28, 37.08], [-3.08, 5.39, 34.42], [-1.49, 6.39, 31.56], [-3.01, 5.25, 29.28], [-0.0, 5.38, 39.56], [1.58, 6.28, 37.08], [0.03, 5.39, 34.42], [1.58, 6.17, 31.62], [0.05, 5.41, 29.01]], "largest_force_eV_per_A": 0.022}, "notes_on_the_results": {"warnings": ["Ca₅P₃O₁₂F's bare levels, and so the dipole, are those of its partly filled plane, and may be far from a real surface's. So may the line-up, where the crystals hardly bond."]}, "run_times": ["structure search with the learned potential PET-MAD and D3 (171 atoms): 615 s on 16 vCPUs (AMD EPYC).", "r²SCAN+rVV10 potentials and edges of a bulk crystal in our DFT code (42 atoms): 20 s on 16 vCPUs (AMD EPYC).", "HSE06 band edges of a bulk crystal in our DFT code (42 atoms): 17 s on 60 vCPUs (AMD EPYC).", "r²SCAN+rVV10 relaxation of a slab in our DFT code, 3 runs (45 to 171 atoms): 86 to 473 s each on 16 vCPUs (AMD EPYC).", "r²SCAN+rVV10 single point of a slab in our DFT code, 3 runs (45 to 171 atoms): 37 to 320 s each on 16 vCPUs (AMD EPYC)."]}